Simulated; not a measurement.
{"material": "amorphous Si₅₈Y₄₂ oxynitride with 37% N", "family": "silicate, aluminate and oxynitride glasses", "design": {"Al": 0, "Mg": 0, "Sr": 0, "La": 0, "Y": 42, "Sc": 0, "Ta": 0, "Ti": 0, "nitrogen": 37}, "nominal_atomic_percent": {"Si": 23.1, "Y": 16.73, "O": 37.91, "N": 22.26}, "method": "One small cell of this glass, which a learned potential quenched from the melt. r²SCAN in the DFT code relaxed the atoms without spin, in a cell whose volume the potential had set, and HSE06 was run on the result. A gap lies between a cell's highest filled and lowest empty levels at Γ, so tail and defect states count. The formation energy is from the elements' crystals and O₂ and N₂ molecules, with no correction. The quench is many orders of magnitude faster than any real melt's, and the glass has no hydrogen or pores, so a deposited film may be denser or lighter. This composition may crystallise, unmix or lose nitrogen when it is really melted.", "check_against_measurements": "None of these values has been checked against measurements.", "atoms_in_the_cell": {"N": 19, "O": 31, "Si": 20, "Y": 13}, "shows_crystalline_order": false, "formation_energy_ev_per_atom": -2.521, "r2scan_gap_ev": 3.895, "hse06_gap_ev": 4.765, "relaxation": {"converged": true, "steps": 8, "energy_change_ev": -0.142, "largest_force_left_ev_per_angstrom": 0.053}, "structure_from_the_learned_potential": {"cubic_cell_side_angstrom": 10.236, "positions_angstrom": {"N": [[4.202, 8.494, 4.981], [6.652, 8.128, 5.884], [4.018, 3.307, 3.266], [0.636, 0.746, 6.792], [6.271, 8.582, 3.102], [4.874, 8.6, 0.527], [9.053, 4.597, 1.546], [3.135, 6.42, 9.716], [7.139, 4.554, 9.174], [1.501, 5.507, 6.859], [0.39, 5.443, 9.583], [2.308, 1.836, 8.713], [7.686, 7.79, 8.521], [1.422, 5.698, 1.943], [7.444, 3.158, 6.612], [5.017, 7.103, 8.12], [9.198, 8.966, 5.688], [1.578, 8.634, 5.374], [3.259, 1.652, 1.069]], "O": [[7.463, 0.327, 4.535], [0.28, 3.266, 7.71], [2.646, 5.318, 4.57], [5.417, 1.868, 5.612], [3.356, 9.096, 8.702], [2.123, 2.895, 5.919], [1.037, 7.928, 0.562], [6.711, 0.12, 9.619], [4.968, 3.819, 0.711], [7.678, 8.42, 0.89], [5.748, 1.607, 1.881], [8.701, 0.85, 1.719], [5.443, 2.171, 8.309], [1.145, 7.664, 8.244], [6.194, 6.356, 1.291], [2.563, 7.931, 2.848], [1.214, 3.262, 0.904], [2.959, 0.262, 3.766], [5.371, 6.163, 4.161], [0.152, 0.59, 4.158], [8.912, 2.264, 9.808], [9.121, 5.343, 7.306], [8.848, 5.668, 4.2], [7.595, 3.423, 3.573], [9.228, 9.803, 9.584], [0.82, 0.798, 0.415], [10.182, 7.841, 3.034], [4.082, 4.548, 6.657], [7.228, 0.453, 7.006], [6.696, 5.669, 6.787], [10.159, 3.37, 3.814]], "Si": [[1.178, 7.347, 2.126], [7.661, 4.548, 7.575], [0.403, 9.887, 5.518], [2.79, 8.918, 4.197], [8.942, 4.38, 3.256], [2.586, 4.53, 5.973], [0.449, 4.717, 0.978], [6.078, 7.969, 1.514], [7.701, 9.12, 9.541], [1.411, 2.154, 7.294], [0.342, 4.874, 7.915], [4.447, 2.653, 1.757], [1.499, 6.816, 9.617], [1.945, 2.019, 0.118], [6.532, 7.262, 7.387], [7.628, 9.537, 5.892], [6.338, 1.88, 6.992], [5.637, 7.752, 4.489], [4.18, 7.789, 9.466], [9.402, 0.946, 0.288]], "Y": [[8.605, 9.354, 2.99], [8.849, 2.104, 5.077], [5.781, 4.132, 4.989], [4.622, 0.552, 9.713], [3.676, 5.541, 2.631], [5.234, 0.551, 3.832], [1.154, 9.771, 8.715], [8.07, 6.193, 0.049], [4.855, 4.731, 8.847], [3.044, 7.41, 6.823], [1.901, 2.216, 3.453], [7.326, 2.986, 0.798], [10.113, 6.87, 5.386]]}}, "structure_relaxed_by_dft": {"cubic_cell_side_angstrom": 10.236, "positions_angstrom": {"N": [[4.196, 8.457, 4.989], [6.667, 8.135, 5.859], [4.052, 3.246, 3.298], [0.713, 0.701, 6.841], [6.241, 8.583, 3.082], [4.881, 8.617, 0.507], [9.059, 4.613, 1.542], [3.139, 6.452, 9.642], [7.114, 4.574, 9.194], [1.474, 5.485, 6.833], [0.419, 5.422, 9.578], [2.331, 1.833, 8.753], [7.676, 7.814, 8.527], [1.457, 5.687, 1.925], [7.423, 3.179, 6.62], [5.026, 7.134, 8.1], [9.213, 9.004, 5.705], [1.562, 8.608, 5.346], [3.218, 1.638, 1.143]], "O": [[7.453, 0.299, 4.51], [0.299, 3.232, 7.729], [2.663, 5.28, 4.558], [5.46, 1.85, 5.605], [3.35, 9.108, 8.698], [2.147, 2.884, 5.947], [1.023, 7.906, 0.546], [6.73, 0.162, 9.617], [4.818, 3.907, 0.749], [7.668, 8.437, 0.88], [5.738, 1.646, 1.774], [8.695, 0.858, 1.749], [5.438, 2.149, 8.31], [1.117, 7.675, 8.237], [6.205, 6.367, 1.283], [2.56, 7.918, 2.832], [1.201, 3.264, 0.911], [2.976, 0.23, 3.763], [5.395, 6.152, 4.138], [0.194, 0.634, 4.21], [8.911, 2.259, 9.817], [9.122, 5.32, 7.338], [8.877, 5.633, 4.228], [7.593, 3.435, 3.559], [9.228, 9.818, 9.602], [0.804, 0.807, 0.438], [10.154, 7.821, 2.992], [4.063, 4.583, 6.678], [7.27, 0.472, 6.991], [6.716, 5.69, 6.79], [10.158, 3.344, 3.783]], "Si": [[1.181, 7.332, 2.119], [7.649, 4.557, 7.592], [0.431, 9.885, 5.538], [2.79, 8.884, 4.196], [8.954, 4.376, 3.243], [2.581, 4.52, 5.967], [0.454, 4.719, 0.974], [6.077, 7.979, 1.492], [7.692, 9.151, 9.535], [1.451, 2.131, 7.317], [0.349, 4.838, 7.92], [4.423, 2.666, 1.753], [1.499, 6.809, 9.592], [1.941, 2.02, 0.144], [6.54, 7.287, 7.375], [7.638, 9.543, 5.882], [6.346, 1.875, 7.007], [5.638, 7.748, 4.475], [4.186, 7.813, 9.444], [9.391, 0.949, 0.31]], "Y": [[8.57, 9.314, 2.964], [8.817, 2.108, 5.025], [5.772, 4.145, 5.034], [4.63, 0.547, 9.744], [3.712, 5.498, 2.622], [5.223, 0.585, 3.81], [1.165, 9.765, 8.758], [8.077, 6.235, 0.051], [4.797, 4.778, 8.866], [3.03, 7.394, 6.842], [1.898, 2.158, 3.426], [7.336, 3.015, 0.769], [10.077, 6.873, 5.435]]}}, "run_times": ["a learned potential's quench at 7 K/ps in LAMMPS, 4 melts to a run, 4 runs (399 to 402 atoms): 2,949 to 3,337 s each on 4 vCPUs (AMD EPYC, Intel Xeon).", "a learned potential's quench of 6 small cells in LAMMPS (78 atoms): 191 s on 4 vCPUs (AMD EPYC).", "r²SCAN relaxation, 6 runs (78 to 83 atoms): 16 to 39 s each on 16 vCPUs (AMD EPYC, Intel Xeon).", "r²SCAN single point, 6 runs (78 to 83 atoms): 5 to 14 s each on 16 vCPUs (AMD EPYC, Intel Xeon).", "HSE06 single point, 6 runs (78 to 83 atoms): 14 to 22 s each on 16 vCPUs (AMD EPYC, Intel Xeon)."]}